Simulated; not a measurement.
{"formula": "La2Si2O7", "space_group": "P1", "property": "surface energy and band edges", "of": {"face": "(0 1 2)", "terminations": ["2 O, with O at 0.59 Å beneath it as cut", "O, with LaO2 at 1.10 Å beneath it as cut"]}, "method": {"name": "r²SCAN on a slab", "program": "dft"}, "notes": ["The cut isn't flat, but goes round some atoms.", "The slab's two sides differ, so its energy and stress are their means, and any pair of numbers is in the order of the terminations.", "The slab is bare and stoichiometric. A learned potential (PET-OMat) chose its cut.", "The remaining notes are on the crystal's structure and ground state.", "The gap in r²SCAN is typically 20 to 30% too narrow, by our tests."], "caution": "Some of these results are doubtful; see the notes after them.", "structure": {"cell": {"a": 6.768, "b": 6.952, "c": 6.988, "alpha": 63.68, "beta": 88.03, "gamma": 88.82}, "sites": [["La", "1a", 0, 0, 0], ["La", "1a", 0.0624, 0.5271, 0.481], ["La", "1a", 0.3081, 0.003, 0.4921], ["La", "1a", 0.5745, 0.4412, 0.8538], ["Si", "1a", 0.1111, 0.4818, 0.9661], ["Si", "1a", 0.4614, 0.8725, 0.0539], ["Si", "1a", 0.5766, 0.4371, 0.3561], ["Si", "1a", 0.8082, 0.0183, 0.497], ["O", "1a", 0.0267, 0.6077, 0.0987], ["O", "1a", 0.2397, 0.6227, 0.7421], ["O", "1a", 0.2565, 0.2794, 0.0967], ["O", "1a", 0.3138, 0.9631, 0.857], ["O", "1a", 0.3205, 0.8202, 0.2652], ["O", "1a", 0.3667, 0.3552, 0.4779], ["O", "1a", 0.5556, 0.6257, 0.107], ["O", "1a", 0.6385, 0.0407, 0.01], ["O", "1a", 0.6437, 0.8488, 0.6441], ["O", "1a", 0.6755, 0.2317, 0.3233], ["O", "1a", 0.7085, 0.5079, 0.4982], ["O", "1a", 0.9316, 0.3906, 0.874], ["O", "1a", 0.9541, 0.9165, 0.3747], ["O", "1a", 0.9636, 0.1155, 0.6073]], "relaxed_in": "r²SCAN", "starting_structure": "a guess, made by putting other elements into another crystal's structure, and relaxing or resizing it with learned potentials", "slab": {"atoms": 110, "thickness_A": 17.4, "surface_cell": {"a": 6.77, "b": 12.49, "gamma": 89.8}}}, "values": {"mean_surface_energy_J_per_m2": null, "ionisation_energy_eV": null, "electron_affinity_eV": null}, "ground_state": {"method": "r²SCAN", "program": "dft", "energy_above_hull_meV_per_atom": 18, "magnetic_order": "none"}, "notes_on_the_results": {"notes": ["As cut, the slab has an electric field inside, from a polar cut or from charge that passes between its sides, and it wasn't relaxed. Another termination of this face needn't have one. Such a field tilts a slab's levels, and makes its energy depend on its thickness. So its figures are unreliable, and none is given as a value.", "The cut breaks 15.4 La–O (2.43 to 3.04 Å) bonds per nm², besides 1.2 La–O (3.30 Å) contacts, for the two new faces together.", "The remaining notes are on the crystal's structure and ground state.", "The crystal lies 18 meV per atom above another structure of this formula, in space group P4_1."], "on_the_method": {"known_error": "None applies, since it gives no value."}}, "run_times": {"this_property": ["The learned potential PET-OMat, first guess at the structure, which DFT may not use (22 atoms): 14 s on 4 vCPUs (Intel Xeon).", "The learned potential PET-OMat, screening and relaxations of candidate slabs, 6 runs (at most 128 atoms): from 2.4 min (1 face) to 8.4 min (13 faces) on 16 vCPUs (AMD EPYC), summing to 27 min.", "r²SCAN single point, 19 runs: from 9 s (22 atoms, 54 k-points) to 8.1 min (132 atoms, 32 k-points, cell with vacuum) on 16 vCPUs, summing to 44 min.", "r²SCAN single point, 5 runs (22 atoms): from 23 s to 26 s (both of those: 36 k-points) on 4 vCPUs (AMD EPYC), summing to 2.0 min.", "r²SCAN single point with band energies (22 atoms, 3×3×3 k-mesh, bands at 1 k-point): 20 s on 4 vCPUs (AMD EPYC).", "HSE06 single point with band energies (22 atoms, 3×3×3 k-mesh, bands at 2 k-points): 38 s on 16 vCPUs (AMD EPYC).", "Together these used 19 vCPU-hours.", "These runs were for 7 cuts of its faces together."]}}